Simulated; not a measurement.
{"material": "F-43m AlAs(100) on Fm-3m BaTe(100)", "family": "junctions of semiconductors and insulators", "design": {"substrate": "BaTe", "film": "AlAs", "fit": 1}, "method": "One abrupt interface between two stoichiometric slabs in vacuum, at 0 K, with the film strained to the substrate. Indices are on the axes of each space group's standard setting. Each crystal was relaxed beforehand in r²SCAN+rVV10 in VASP. The learned potential PET-MAD ranked its faces and endings, and with D3 chose the arrangement, and but for magnetic metals and some other magnets set the film's thinning and inner displacements and each slab's far face, which DFT holds as they are. r²SCAN+rVV10 in our DFT code (PAW, 480 eV, dipole correction) relaxed up to 6 Å on each side of the interface, and the same atoms of each slab alone, for up to three pairs of endings. The values are those of the pair with the highest work of separation less the cost of its two cuts, which is the potential's less what the bare slabs gain in DFT. Band edges are those of the unstrained bulk crystals in HSE06, plus any spin–orbit shift from r²SCAN in VASP, lined up by the atoms' potentials in each slab's middle, and followed to the interface along any field there.", "check_against_measurements": {"summary": "The valence offsets were compared with published measurements on 103 pairs, whatever face was measured, and the conduction offsets on 40, many of them derived from measured gaps. They were 0.91 and 0.93 eV off (root mean square). Half of the valence offsets were within 0.38 eV, but 19 missed by over 1 eV, and the worst by 3.9 eV. Sorted afterwards, those with a face that is said to be made neutral by a partly filled plane, or with a warning of a field, did no better than predicting no change, and those with a gap of over 6 eV were about 1.2 eV off. The work and the dipole are unchecked. About a fifth of the library was added after this comparison: most of its magnets, ordered alloys and semimetals, every crystal of over 24 atoms, and those with Pr, Nd or a noble gas.", "properties": {"valence offset": {"bar": "missed, with a mean error in a change of 0.92 eV, against a bar of 0.35 and 1.76 for predicting no change", "least_change_taken_as_resolved": "0.95 eV"}, "conduction offset": {"bar": "missed, with a mean error in a change of 0.70 eV, against a bar of 0.35 and 1.42 for predicting no change", "least_change_taken_as_resolved": "0.95 eV"}}}, "known_limit": "Our DFT code often warns that a k-mesh, which is shifted off Γ, lacks the crystal's symmetry. For 107 bulk crystals with that warning, the HSE06 gaps were within 0.1 eV of VASP's. Its effect on the slabs is untested.", "warnings": ["Nothing tests how far the two crystals would react in time, or whether this interface could be grown. Other faces, endings or oxygen contents can give very different values."], "caution": "Some of these results are doubtful; see the notes after them.", "substrate": {"formula": "BaTe", "space_group": "Fm-3m", "lattice_lengths_A": [7.02, 7.02, 7.02], "face": "(100)", "cells_in_the_ending": 1, "outer_planes_before_relaxing": "BaTe, BaTe at 3.5 Å", "on_the_relaxed_bare_face": "each element's outermost atom lies at a depth of 0.0 Å for Te and 0.1 Å for Ba", "hse06_gap_eV": 2.04, "r2scan_rvv10_gap_without_spin_orbit_coupling_eV": 1.92, "spin_orbit_coupling_included": true, "bare_ionisation_energy_eV": 4.57, "bare_electron_affinity_eV": 2.52}, "film": {"formula": "AlAs", "space_group": "F-43m", "lattice_lengths_A": [5.667, 5.667, 5.667], "face": "(100)", "cells_in_the_ending": 2, "outer_planes_before_relaxing": "Al, As₂ at 1.4 Å, Al₂ at 2.8 Å", "on_the_relaxed_bare_face": "each element's outermost atom lies at a depth of 0.0 Å for As and 0.0 Å for Al", "note": "The lattice lengths are the unstrained crystal's, and the bare levels the strained film's.", "hse06_gap_eV": 1.98, "r2scan_rvv10_gap_without_spin_orbit_coupling_eV": 1.76, "spin_orbit_coupling_included": true, "bare_ionisation_energy_eV": 5.56, "bare_electron_affinity_eV": 3.58}, "fit": "8 cells of AlAs(100) on 5 of BaTe(100), with [001] along [01-3], in 123.2 Å² and 172 atoms; the film is strained by −2.1% and −2.1% in the plane and +2.0% along its normal", "values": {"valence_offset_eV": 0.63, "conduction_offset_eV": 0.57, "work_of_separation_J_per_m2": 0.62, "shortest_distance_across_A": 2.69, "interface_dipole_eV": 1.63, "alignment": "staggered (type II), with the lower conduction edge in BaTe and the higher valence edge in AlAs"}, "standard_errors": {}, "definitions": {"valence_offset_eV": "The film's valence edge less the substrate's.", "conduction_offset_eV": "The film's conduction edge less the substrate's.", "work_of_separation_J_per_m2": "The energy to part the interface into two relaxed slabs, with the film still strained.", "shortest_distance_across_A": "The shortest distance between an atom of the substrate and one of the film.", "interface_dipole_eV": "How far joining raises the film's levels against the substrate's, from where a common vacuum level puts them."}, "search": ["the learned potential PET-MAD, with D3's dispersion, relaxed 32 placings of 2 pairs of endings, and has a work of separation of 0.60 J/m² for this one", "BaTe ends, before relaxing and in one cell of its face, in BaTe, BaTe at 3.5 Å", "AlAs(100) is made neutral by a partly filled outer plane, and ends, before relaxing and in 2 cells of its face, in Al, As₂ at 1.4 Å, Al₂ at 2.8 Å"], "other_endings": ["in the same DFT with AlAs ending in As, Al₂ at 1.4 Å, As₂ at 2.8 Å, which ranks 0.44 J/m² behind: valence offset −0.43 eV, conduction offset −0.50 eV, dipole +1.63 eV and work of separation 0.48 J/m², with a bare ionisation energy of 6.63 eV for AlAs and As–Te nearest across (its joined cell's furthest atom, of As, moved 1.17 Å; less sure, for states deep in a bare slab's gap)"], "bonding": "shortest distance across 2.69 Å (Al–Te, the film's atom first); contacts within 1.17 times their covalent radii and 0.7 Å of both atoms' shortest: Al–Te 3.2 per nm² at 2.69–2.73 Å, As–Ba 6.5 per nm² at 3.36–3.61 Å", "structure": {"cell_A": [[4.964, 9.928, 0.0], [-9.928, 4.964, 0.0], [0.0, 0.0, 51.2]], "symbols": "Ba Te Ba Te Ba Te Ba Te Ba Te Ba Te Ba Te Ba Te Ba Te Ba Te Ba Te Ba Te Ba Te Ba Te Ba Te Ba Te Ba Te Ba Te Ba Te Ba Te Ba Te Ba Te Ba Te Ba Te Ba Te Ba Te Ba Te Ba Te Ba Te Ba Te Al As As Al Al As As Al Al As As Al Al As As Al Al As As Al Al As As Al Al As As Al Al As As Al Al As As Al Al As As Al Al As As Al Al As As Al Al As As Al Al As As Al Al As As Al Al As As Al Al As As Al Al As As Al Al As As Al Al As As Al Al As As Al Al As As Al Al As As Al Al As As Al Al As As Al Al As As Al Al As As Al Al As As Al", "substrate_atoms": 60, "positions_from_the_learned_potential_A": [[-2.48, 7.45, 6.61], [-4.96, 4.97, 6.53], [-4.96, 4.97, 10.01], [-2.48, 7.45, 10.03], [-2.48, 7.45, 13.53], [-4.96, 4.96, 13.53], [-4.96, 4.96, 17.04], [-2.48, 7.45, 17.04], [-2.49, 7.44, 20.45], [-4.98, 4.88, 20.49], [-4.76, 4.84, 23.91], [-2.52, 7.41, 23.74], [-2.48, 12.41, 6.61], [-4.96, 9.93, 6.53], [-4.96, 9.93, 10.01], [-2.48, 12.42, 10.03], [-2.48, 12.41, 13.53], [-4.96, 9.93, 13.53], [-4.96, 9.93, 17.04], [-2.48, 12.41, 17.04], [-2.56, 12.36, 20.5], [-5.04, 9.91, 20.67], [-5.08, 9.65, 24.41], [-2.63, 12.32, 23.99], [-7.44, 7.45, 6.61], [-9.92, 4.97, 6.53], [-9.92, 4.97, 10.01], [-7.44, 7.45, 10.03], [-7.45, 7.45, 13.53], [-0.0, 0.0, 13.53], [0.0, 0.0, 17.04], [-7.45, 7.45, 17.04], [-7.44, 7.4, 20.52], [-4.97, 14.88, 20.62], [-4.96, 14.87, 24.32], [-7.36, 7.07, 23.99], [2.49, 7.45, 6.61], [0.0, 4.97, 6.53], [0.01, 4.97, 10.01], [2.49, 7.45, 10.03], [2.48, 7.45, 13.53], [0.0, 4.96, 13.53], [-0.0, 4.96, 17.04], [2.48, 7.45, 17.04], [2.47, 7.47, 20.51], [0.06, 4.96, 20.67], [0.07, 5.22, 24.34], [2.38, 7.78, 23.98], [-2.48, 2.49, 6.61], [0.0, 9.93, 6.53], [0.01, 9.93, 10.01], [-2.48, 2.49, 10.03], [-2.48, 2.48, 13.53], [0.0, 9.93, 13.53], [-0.0, 9.93, 17.04], [-2.48, 2.48, 17.04], [-2.41, 2.49, 20.51], [0.0, 9.99, 20.53], [-0.27, 9.97, 23.98], [-2.34, 2.54, 24.02], [2.52, 11.13, 44.55], [0.36, 10.41, 44.67], [2.21, 6.89, 44.67], [0.04, 12.37, 43.17], [1.28, 8.65, 43.17], [3.14, 9.28, 41.69], [-0.57, 8.01, 41.69], [2.53, 11.13, 40.25], [-1.2, 9.89, 40.25], [0.67, 10.51, 38.81], [1.91, 6.79, 38.81], [-2.44, 7.41, 37.36], [1.29, 8.65, 37.36], [3.15, 9.27, 35.92], [-0.57, 8.03, 35.92], [2.53, 11.13, 34.47], [-1.2, 9.89, 34.47], [0.67, 10.51, 33.03], [1.91, 6.79, 33.03], [-2.44, 7.4, 31.57], [1.25, 8.63, 31.59], [3.14, 9.2, 30.18], [-0.6, 8.03, 30.1], [-0.14, 6.06, 28.7], [-6.25, 12.24, 28.75], [0.83, 10.64, 27.09], [1.86, 6.31, 27.36], [1.73, 8.47, 26.52], [0.04, 6.17, 44.55], [-2.12, 5.44, 44.67], [-0.27, 1.92, 44.67], [-2.44, 7.41, 43.17], [-1.2, 3.68, 43.17], [0.66, 4.31, 41.69], [-3.06, 3.05, 41.69], [0.05, 6.17, 40.25], [-3.68, 4.92, 40.25], [-1.82, 5.54, 38.81], [-0.57, 1.82, 38.81], [0.05, 12.37, 37.36], [-1.2, 3.68, 37.36], [0.67, 4.3, 35.92], [-3.06, 3.06, 35.92], [0.05, 6.17, 34.47], [-3.68, 4.92, 34.47], [-1.82, 5.54, 33.03], [-0.57, 1.82, 33.03], [0.04, 12.37, 31.57], [-1.26, 3.66, 31.6], [0.6, 4.32, 30.22], [-3.08, 3.03, 30.08], [2.67, 11.06, 28.71], [-8.56, 7.53, 28.75], [-2.02, 5.56, 27.08], [-0.31, 1.57, 27.27], [-1.84, 3.22, 26.57], [-2.44, 13.62, 44.55], [-4.6, 12.89, 44.67], [-2.75, 9.37, 44.67], [-4.92, 14.85, 43.17], [-3.68, 11.13, 43.17], [-1.82, 11.76, 41.69], [-5.54, 10.5, 41.69], [-2.44, 13.61, 40.25], [-6.16, 12.37, 40.25], [-4.3, 12.99, 38.81], [-3.06, 9.27, 38.81], [-7.4, 9.89, 37.36], [-3.68, 11.13, 37.36], [-1.82, 11.75, 35.92], [-5.54, 10.51, 35.92], [-2.44, 13.61, 34.47], [-6.16, 12.37, 34.47], [-4.3, 12.99, 33.03], [-3.06, 9.27, 33.03], [-7.4, 9.89, 31.58], [-3.62, 11.15, 31.59], [-1.8, 11.78, 30.09], [-5.47, 10.49, 30.21], [-4.71, 8.74, 28.69], [-1.06, 9.92, 28.61], [-4.58, 13.26, 27.27], [-2.85, 9.29, 27.06], [-3.02, 11.64, 26.56], [-4.92, 8.65, 44.55], [-7.09, 7.93, 44.67], [-5.24, 4.41, 44.67], [-7.4, 9.89, 43.17], [-6.16, 6.17, 43.17], [-4.3, 6.8, 41.69], [-8.02, 5.53, 41.69], [-4.92, 8.65, 40.25], [-8.64, 7.41, 40.25], [-6.78, 8.03, 38.81], [-5.54, 4.3, 38.81], [-4.92, 14.85, 37.36], [-6.16, 6.17, 37.36], [-4.3, 6.79, 35.92], [-8.02, 5.54, 35.92], [-4.92, 8.65, 34.47], [-8.64, 7.41, 34.47], [-6.78, 8.03, 33.03], [-5.54, 4.3, 33.03], [-4.92, 14.85, 31.59], [-6.12, 6.18, 31.58], [-4.27, 6.77, 30.09], [-8.01, 5.62, 30.19], [-2.59, 13.68, 28.72], [-3.81, 4.88, 28.6], [-6.73, 8.48, 27.37], [-5.73, 4.15, 27.07], [-6.65, 6.33, 26.51]], "relaxed_positions_A": [[-2.48, 7.45, 6.61], [-4.96, 4.97, 6.53], [-4.96, 4.97, 10.01], [-2.48, 7.45, 10.03], [-2.48, 7.45, 13.53], [-4.96, 4.96, 13.53], [-4.96, 4.96, 17.04], [-2.48, 7.45, 17.04], [-2.49, 7.44, 20.46], [-4.98, 4.89, 20.49], [-4.73, 4.84, 23.92], [-2.51, 7.41, 23.74], [-2.48, 12.41, 6.61], [-4.96, 9.93, 6.53], [-4.96, 9.93, 10.01], [-2.48, 12.42, 10.03], [-2.48, 12.41, 13.53], [-4.96, 9.93, 13.53], [-4.96, 9.93, 17.04], [-2.48, 12.41, 17.04], [-2.56, 12.38, 20.51], [-5.03, 9.91, 20.65], [-5.08, 9.67, 24.47], [-2.62, 12.33, 23.96], [-7.44, 7.45, 6.61], [-9.92, 4.97, 6.53], [-9.92, 4.97, 10.01], [-7.44, 7.45, 10.03], [-7.45, 7.45, 13.53], [0.0, 0.0, 13.53], [0.0, 0.0, 17.04], [-7.45, 7.45, 17.04], [-7.44, 7.41, 20.53], [-4.96, 14.88, 20.59], [-4.96, 14.87, 24.38], [-7.35, 7.07, 23.98], [2.49, 7.45, 6.61], [0.0, 4.97, 6.53], [0.01, 4.97, 10.01], [2.49, 7.45, 10.03], [2.48, 7.45, 13.53], [0.0, 4.96, 13.53], [0.0, 4.96, 17.04], [2.48, 7.45, 17.04], [2.48, 7.47, 20.52], [0.06, 4.96, 20.65], [0.09, 5.2, 24.41], [2.39, 7.79, 23.97], [-2.48, 2.49, 6.61], [0.0, 9.93, 6.53], [0.01, 9.93, 10.01], [-2.48, 2.49, 10.03], [-2.48, 2.48, 13.53], [0.0, 9.93, 13.53], [0.0, 9.93, 17.04], [-2.48, 2.48, 17.04], [-2.41, 2.49, 20.52], [0.0, 9.98, 20.51], [-0.27, 9.97, 23.97], [-2.33, 2.52, 23.98], [2.52, 11.14, 44.57], [0.36, 10.41, 44.69], [2.21, 6.89, 44.69], [0.04, 12.37, 43.19], [1.28, 8.65, 43.19], [3.14, 9.28, 41.71], [-0.58, 8.01, 41.71], [2.53, 11.13, 40.27], [-1.2, 9.89, 40.27], [0.66, 10.51, 38.83], [1.91, 6.79, 38.83], [-2.44, 7.41, 37.38], [1.28, 8.65, 37.38], [3.15, 9.27, 35.94], [-0.58, 8.03, 35.94], [2.53, 11.13, 34.49], [-1.2, 9.89, 34.49], [0.66, 10.51, 33.05], [1.91, 6.79, 33.05], [-2.44, 7.41, 31.59], [1.25, 8.63, 31.6], [3.15, 9.18, 30.2], [-0.61, 8.05, 30.11], [-0.17, 6.08, 28.7], [-6.24, 12.22, 28.77], [0.87, 10.68, 27.11], [1.83, 6.35, 27.35], [1.75, 8.51, 26.52], [0.04, 6.17, 44.57], [-2.12, 5.44, 44.69], [-0.27, 1.92, 44.69], [-2.44, 7.41, 43.19], [-1.2, 3.68, 43.19], [0.66, 4.32, 41.71], [-3.06, 3.05, 41.71], [0.04, 6.17, 40.27], [-3.68, 4.93, 40.27], [-1.82, 5.55, 38.83], [-0.58, 1.82, 38.83], [0.04, 12.37, 37.38], [-1.2, 3.68, 37.38], [0.66, 4.3, 35.94], [-3.06, 3.06, 35.94], [0.04, 6.17, 34.49], [-3.68, 4.93, 34.49], [-1.82, 5.55, 33.05], [-0.58, 1.82, 33.05], [0.04, 12.37, 31.59], [-1.26, 3.66, 31.61], [0.6, 4.35, 30.23], [-3.08, 3.02, 30.1], [2.71, 11.05, 28.74], [-8.57, 7.56, 28.77], [-2.06, 5.54, 27.08], [-0.31, 1.63, 27.28], [-1.92, 3.19, 26.55], [-2.44, 13.62, 44.57], [-4.61, 12.89, 44.69], [-2.76, 9.37, 44.69], [-4.92, 14.85, 43.19], [-3.68, 11.13, 43.19], [-1.82, 11.76, 41.71], [-5.54, 10.5, 41.71], [-2.44, 13.61, 40.27], [-6.16, 12.37, 40.27], [-4.3, 12.99, 38.83], [-3.06, 9.27, 38.83], [-7.4, 9.89, 37.38], [-3.68, 11.13, 37.38], [-1.82, 11.75, 35.94], [-5.54, 10.51, 35.94], [-2.44, 13.61, 34.49], [-6.16, 12.37, 34.49], [-4.3, 12.99, 33.05], [-3.06, 9.27, 33.05], [-7.4, 9.89, 31.61], [-3.62, 11.15, 31.61], [-1.8, 11.8, 30.1], [-5.47, 10.46, 30.23], [-4.69, 8.73, 28.7], [-1.05, 9.95, 28.63], [-4.58, 13.2, 27.28], [-2.81, 9.31, 27.06], [-2.94, 11.66, 26.55], [-4.92, 8.65, 44.57], [-7.09, 7.93, 44.69], [-5.24, 4.41, 44.69], [-7.41, 9.89, 43.19], [-6.17, 6.17, 43.19], [-4.31, 6.8, 41.71], [-8.02, 5.53, 41.71], [-4.92, 8.65, 40.27], [-8.64, 7.41, 40.27], [-6.78, 8.03, 38.83], [-5.54, 4.3, 38.83], [-4.92, 14.85, 37.38], [-6.16, 6.17, 37.38], [-4.3, 6.79, 35.94], [-8.02, 5.55, 35.94], [-4.92, 8.65, 34.49], [-8.64, 7.41, 34.49], [-6.78, 8.03, 33.05], [-5.54, 4.3, 33.05], [-4.92, 14.85, 31.61], [-6.12, 6.19, 31.6], [-4.26, 6.77, 30.1], [-8.03, 5.64, 30.2], [-2.63, 13.7, 28.75], [-3.83, 4.86, 28.63], [-6.7, 8.44, 27.37], [-5.76, 4.13, 27.1], [-6.67, 6.29, 26.51]], "largest_force_eV_per_A": 0.058}, "notes_on_the_results": {"warnings": ["AlAs's bare levels, and so the dipole, are those of its partly filled plane, and may be far from a real surface's. So may the line-up, where the crystals hardly bond.", "Alone, the slab of AlAs has rearranged, moving an atom of Al by 1.4 Å. Its bare levels are that slab's, and the work is measured against it."]}, "run_times": ["structure search with the learned potential PET-MAD and D3 (172 atoms): 394 s on 16 vCPUs (AMD EPYC).", "r²SCAN+rVV10 potentials and edges of a bulk crystal in our DFT code, 2 runs (2 atoms): 4 to 9 s each on 16 vCPUs (AMD EPYC).", "HSE06 band edges of a bulk crystal in our DFT code, 2 runs (2 atoms): 6 to 9 s each on 16 vCPUs (AMD EPYC).", "r²SCAN+rVV10 relaxation of a slab in our DFT code, 5 runs (60 to 172 atoms): 54 to 1,011 s each on 16 vCPUs (AMD EPYC).", "r²SCAN+rVV10 single point of a slab in our DFT code, 5 runs (60 to 172 atoms): 31 to 246 s each on 16 vCPUs (AMD EPYC, Intel Xeon)."]}